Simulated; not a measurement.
{"series": "Core-level shifts of Te in zinc-blende GaAs", "what_changes": "its site, its partner and the charge", "about": "These values are gathered from the members' own records, and the series may have further members that aren't given here. A pair of members is compared in the methods that have both. The methods disagree on it if two put it in opposite orders, each by more than any stated margin, and it's otherwise too close to tell if one is within that margin. Signs are counted likewise. A percentage is null where the mean size is within the margin. Agreement between methods doesn't show that they're right.", "quantities": [{"quantity": "its Te 3d shift, against the line of Te_As(+1) in the same crystal, in eV", "methods_and_checks": ["Each is a ΔSCF shift in VASP, with a whole core hole, on r²SCAN's structure in a cell of 216 sites, and is positive for a higher binding energy. A small v is a vacancy. This method missed its lab check: r²SCAN's shifts of hosts' atoms were a mean 56% off those measured for the same bonds at surfaces, at interfaces and in films, mostly too large at charged defects and too small at neutral ones, and its shifts of guests were 89% off. That of Si–H in silicon had the wrong sign, and no metal's line was checked. With one k-point, atoms that should be alike beside a deep defect in silicon can differ in their places and shifts, and the most shifted of them is the one given. This host's narrow gap probably gives it the same error."], "members": [{"member": "As_Ga–Te_As(+1)", "note": "The Te has 3 Ga at 2.64 Å.", "r²SCAN": -0.54, "HSE06": -0.54, "PBEsol": -0.49}, {"member": "B_Ga–Te_As(+1)", "note": "The Te has 1 B at 2.39 Å and 3 Ga at 2.72 Å.", "r²SCAN": 0.17, "HSE06": 0.19, "PBEsol": 0.18}, {"member": "Be_Ga–Te_As(0)", "note": "The Te has 1 Be at 2.51 Å and 3 Ga at 2.67 Å.", "r²SCAN": -0.34, "HSE06": -0.35, "PBEsol": -0.31}, {"member": "C_As–Te_As(0)", "note": "The Te has 4 Ga at 2.67 to 2.76 Å.", "r²SCAN": -0.31, "HSE06": -0.32, "PBEsol": -0.29}, {"member": "Cu_Ga–Te_As(-1)", "note": "The Te has 1 Cu at 2.56 Å and 3 Ga at 2.64 Å.", "r²SCAN": -0.76, "HSE06": -0.78, "PBEsol": -0.7}, {"member": "Ga_As–Te_As(-1)", "note": "The Te has 4 Ga at 2.64 to 2.74 Å.", "r²SCAN": -0.57, "HSE06": -0.58, "PBEsol": -0.54}, {"member": "Mg_Ga–Te_As(0)", "note": "The Te has 3 Ga at 2.65 Å and 1 Mg at 2.75 Å.", "r²SCAN": -0.47, "HSE06": -0.48, "PBEsol": -0.44}, {"member": "N_As–Te_As(+1)", "note": "The Te has 4 Ga at 2.67 to 2.74 Å.", "r²SCAN": -0.05, "HSE06": -0.05, "PBEsol": -0.05}, {"member": "Si_As–Te_As(0)", "note": "The Te has 4 Ga at 2.66 to 2.71 Å.", "r²SCAN": -0.28, "HSE06": -0.29, "PBEsol": -0.26}, {"member": "Te_As–H_i(0)", "note": "The Te has 4 Ga at 2.64 to 3.20 Å.", "r²SCAN": -0.65, "HSE06": -0.65, "PBEsol": -0.6}, {"member": "Te_As–Zn_Ga(0)", "note": "The Te has 3 Ga at 2.65 Å and 1 Zn at 2.68 Å.", "r²SCAN": -0.44, "HSE06": -0.45, "PBEsol": -0.4}, {"member": "Te_As–v_As(+2)", "note": "The Te has 4 Ga at 2.66 to 2.94 Å.", "r²SCAN": 0.03, "HSE06": 0.03, "PBEsol": 0.04}, {"member": "Te_As–v_Ga(-2)", "note": "The Te has 3 Ga at 2.63 Å.", "r²SCAN": -1.17, "HSE06": -1.18, "PBEsol": -1.07}], "agreement": {"margin": 0.1, "all methods": {"on_each_member's_sign": {"agree": 11, "disagree": 0, "too_close_to_tell": 2}, "on_each_pair's_order": {"agree": 66, "disagree": 0, "too_close_to_tell": 12}}, "HSE06 against r²SCAN": {"on_each_member's_sign": {"agree": 11, "disagree": 0, "too_close_to_tell": 2}, "on_each_pair's_order": {"agree": 67, "disagree": 0, "too_close_to_tell": 11}, "mean_difference": -0.00538, "mean_absolute_difference_as_percent_of_the_mean_size": 1.9, "mean_absolute_difference_in_changes_between_members_as_percent_of_their_mean_size": 2.4}, "PBEsol against r²SCAN": {"on_each_member's_sign": {"agree": 11, "disagree": 0, "too_close_to_tell": 2}, "on_each_pair's_order": {"agree": 66, "disagree": 0, "too_close_to_tell": 12}, "mean_difference": 0.0346, "mean_absolute_difference_as_percent_of_the_mean_size": 7.8, "mean_absolute_difference_in_changes_between_members_as_percent_of_their_mean_size": 7.2}}}]}